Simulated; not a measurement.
{"film": "amorphous In₂O₃ (in cells of 150 atoms)", "defect": "an oxygen vacancy", "series": "Oxygen vacancies in amorphous In₂O₃ (in cells of 150 atoms), from site to site", "method": "Plane-wave PAW DFT in our DFT code, at the one k-point (¼, ¼, ¼) and at the film's own fixed lattice. r²SCAN found the structures, with the middle of a smooth cutoff at 330 eV in the searches and then at 540 eV. HSE06, DD-PBE0 and HISS are single points at those structures, at 510 eV. DD-PBE0 has 1/ε∞ = 0.238 of exact exchange, by the film's calculated ε∞, and HISS is a double range-separated hybrid. An even number of electrons was relaxed without spin, and then tested for a lower magnetic state in r²SCAN, but in the hybrids only at saddles with a narrow gap. \"HSE06, relaxed\" is no single point, but has each structure converged again in HSE06. At each charge DFT relaxed starting structures about the site, and for a full shell that stayed there a learned potential proposed more. The lowest form at the site was taken, which needn't be the lowest in the cell. Where hops were searched, it then settled, step by step, into any lower minimum that it reaches with its electrons kept, either over less than 0.2 eV or, if that minimum is no hop away, by a way no higher than its lowest hop. Values are for the settled form unless they say otherwise. A vacancy lies at that O site of the perfect film which is left over when all O are matched to those by the least movement, so it can move while trapped electrons stay on some of the same metals. An ionised one often settles at another site, and its main level then includes that move. Annealing, which wasn't done, would let an ionised one find lower sites and the glass close up further about it, and so raise its levels. Where no other start held two electrons, some moved metals or an O by 1 to 3 Å to make room for them, and how fast such a form arises is unknown. A hop moves an O or H by over 1.5 Å to another site, or changes what an H is bonded to. It keeps any trapped electrons at every minimum and saddle on its way, and in r²SCAN has a barrier back of at least 0.15 eV. Its barrier is r²SCAN's highest saddle over the start, with no zero-point energy or correction for images. Where it has several, those within 0.1 eV of that one were tested too, and some lower ones, as where its prefactor is large. Its rate adds the waiting time over any of them that lengthens the wait by a quarter or more in some method. An untested one may still be the slowest. A rate is along that one way, and counts no time in any minimum but the start. A hop's end may fall further. A single hop may be undone, so these aren't the activation energies of diffusion. Climbing-image nudged elastic bands (NEBs) ran towards the likeliest neighbouring minima. A saddle was sought at each hump, and any that converged was relaxed down both sides, until saddles, or NEBs with no hump, joined the two ends, or a few rounds had run. The lowest hops found are given, with each sort of end in turn. Rates are from harmonic transition-state theory with quantum modes and no thermal expansion, times Skodje and Truhlar's tunnelling factor for a parabolic barrier. A prefactor is one saddle's rate divided by exp(−barrier/kT), so it includes the zero-point energy, which the barrier leaves out. Every method's rate has r²SCAN's prefactor, in which any other mode within 15 cm⁻¹ of zero counts as 15. The modes are the whole cell's, at the lower cutoff. Structures and charges are r²SCAN's. A metal counts as bonded to O and to H within 2.65 and 2.45 Å for In. A bond to O is broken or made if it passes that by 0.15 Å on both sides. Coordinates are in Å from the O, the vacant site, the H or the middle of two H.", "film's_making": "The film is modelled by 6 cubic and periodic cells of 150 atoms, with no surface and no hydrogen of their own. They're fully oxidised (In at +3), so no cation dopes them, and they have no carriers. A learned potential cooled each from a melt, at 30 K/ps from 1,900 to 700 K, at no pressure. 6 more of this film's cells were dropped for beginning to crystallise. r²SCAN relaxed the cells to zero pressure, though a cube keeps a shear stress, mostly of 1 to 2 GPa, and aged them: it put a vacancy (neutral, and +2) or a proton at each O, or a hydride beside each metal atom, relaxed, undid that and relaxed again, and kept forms that were over 0.04 eV lower with no O–O or metal–metal bond. A wider search can still find lower ones. A sputtered or ALD film isn't made so, and its structure may differ.", "known_errors": "A random sample of defects was repeated, across some tens of amorphous oxides of In or Sn with various other cations. At the same structures, 55 r²SCAN barriers differed in VASP by 0.04 eV (root mean square; 5% of their mean). Against the RPA at the same structures, 227 barriers differed by 14% of their mean in r²SCAN, 8% in HSE06, 7% in DD-PBE0 and 18% in HISS (root mean squares). On average r²SCAN's were 7% lower, and HISS's 7% higher. The following tests are of the same methods in amorphous In–Ga–Zn oxides, and not in this film. At 34 sites r²SCAN's search was repeated with twice the effort and another seed. Of their 50 lowest barriers, 37 stayed within 0.05 eV. The rest moved by a median of 24%, and three several-fold, mostly as the defect began in another form. At the full cutoff and with opposite finite differences, 12 hops' r²SCAN prefactors moved by 0.08 of a decade (root mean square; 20%), but the harmonic approximation itself wasn't tested. Converged again in cells eight times as large, in r²SCAN at the lower cutoff, 61 barriers moved by 0.10 eV (root mean square; 12% of their mean), and most where the defect rearranges the film widely. Nine more had saddles whose filled level lay over r²SCAN's conduction edge or within 0.3 eV of it, and at least four of those ionised. Even with their electrons kept at the defect, the nine fell by 25% on average (17% in HSE06 at those structures), and two by over 75%. ", "lab_check": "Nothing that this method gives for defects in this film has been checked against measurements. Against six measured amorphous oxides with Sn or Mg, HSE06's gaps were on average 31% too narrow, and HISS's and DD-PBE0's 12 and 15% off (root mean squares). What follows is of the same method in oxides of In, Ga and Zn alone. We found no measured barrier or rate that is known to be this defect's, so these values are unchecked. Models of films' anneals and transistors' drift that were built on like calculations have missed their tests against measurements.", "cell": {"atoms": "In60 O90", "side_Å": 12.49, "film's_density_g/cm³": 7.01}, "site": "cell 5, site 92 (In4), an O that was chosen at random, apart from its cell's others", "charges": [{"charge": "+2", "start": {"vacant_O_site_in_the_perfect_film,_which_isn't_the_chosen_one": {"its_metals_(and_how_many_O_each_has)": "In at 2.13 Å (6 O), In at 2.20 Å (7 O), In at 2.22 Å (7 O), In at 2.51 Å (5 O)", "Bader_charge_e": -1.31, "electron's_potential_energy_over_the_mean_at_O_eV": 0.8}}, "search": "11 relaxations at neighbouring places, 14 NEBs and 11 saddles", "hops": [{"hop": "the vacancy moves", "saddles_on_the_way": 2, "at_the_highest": "a rearrangement on the way", "film's_change": {"furthest_move": "O by 2.69 Å", "move_over_0.5_Å": "4 O", "bonds_broken": "5 In–O", "bonds_made": "5 In–O"}, "saddle": {"its_unstable_mode_moves_most": "O", "moving_O's_metals": "In at 2.07 Å (6 O), In at 2.08 Å (5 O), In at 2.11 Å (6 O)", "atoms_within_3.5_Å_of_the_moving_O_xyz": "O 0.00 0.00 0.00; In 0.46 -0.82 1.84; In -0.38 -1.60 -1.27; In 0.67 2.00 0.06; O 0.89 -2.37 0.28; O -1.37 2.04 -0.75; O 0.82 1.50 2.16; O 2.65 1.10 0.02; O -2.39 -1.16 -1.41; O 0.20 -0.12 -3.01; In 2.82 -1.16 -0.12; In -3.13 0.70 -0.56; In -0.68 1.74 -2.70; O -1.11 -0.29 3.16; O 2.63 -0.80 2.00", "imaginary_wavenumber_cm⁻¹": 58}, "end": {"metals_about_the_emptied_site": "In4"}, "end_over_the_start_eV": {"r²SCAN": 0.37, "HSE06": 0.6, "DD-PBE0": 0.58, "HISS": 0.89, "HSE06, relaxed": 0.57}, "barrier_eV": {"r²SCAN": 0.94, "HSE06": 1.05, "DD-PBE0": 1.04, "HISS": 1.25, "HSE06, relaxed": 1.06}, "barrier's_range_across_methods": {"eV": 0.31, "percent_of_their_mean": 29}, "zero-point_change_eV": -0.04, "other_saddles_that_slow_it": [{"over_r²SCAN's_highest_eV": {"r²SCAN": -0.03, "HSE06": 0.12, "DD-PBE0": 0.11, "HISS": 0.27}, "imaginary_wavenumber_cm⁻¹": 87, "zero-point_change_eV": -0.09, "prefactor_THz": {"100 °C": 780.0, "250 °C": 540.0, "400 °C": 470.0}}], "rates": {"100 °C": {"prefactor_THz": 89.0, "log10_of_the_rate_per_second": {"r²SCAN": 1.3, "HSE06": -1.1, "DD-PBE0": -0.7, "HISS": -5.6, "HSE06, relaxed": -1.1}, "range_in_decades": 6.9}, "250 °C": {"prefactor_THz": 78.0, "log10_of_the_rate_per_second": {"r²SCAN": 4.8, "HSE06": 3.2, "DD-PBE0": 3.5, "HISS": 0.1, "HSE06, relaxed": 3.2}, "range_in_decades": 4.7}, "400 °C": {"prefactor_THz": 74.0, "log10_of_the_rate_per_second": {"r²SCAN": 6.8, "HSE06": 5.6, "DD-PBE0": 5.8, "HISS": 3.3, "HSE06, relaxed": 5.6}, "range_in_decades": 3.5}}, "notes": ["Its rates count the other saddle given too, while the barrier and the prefactor beside them are those of r²SCAN's highest alone. A height over it is from single points at both saddles, as the search left them, with spin tested only at a narrow gap. Relaxed HSE06 takes HSE06's."]}, {"hop": "the vacancy moves", "saddles_on_the_way": 1, "film's_change": {"furthest_move": "O by 2.61 Å", "move_over_0.5_Å": "3 O", "bonds_broken": "6 In–O", "bonds_made": "5 In–O"}, "saddle": {"its_unstable_mode_moves_most": "O", "moving_O's_metals": "In at 2.08 Å (6 O), In at 2.09 Å (5 O), In at 2.15 Å (6 O)", "atoms_within_3.5_Å_of_the_moving_O_xyz": "O 0.00 0.00 0.00; In 0.57 1.78 0.89; In -0.45 -2.04 0.17; In -0.31 0.46 -2.08; O -1.12 -1.51 -1.75; O 0.56 2.30 -1.28; O 1.76 0.28 2.05; In 2.80 -0.79 0.40; O 1.42 -2.59 1.02; O -0.64 1.72 2.66; O 1.25 -1.02 -2.88", "imaginary_wavenumber_cm⁻¹": 142}, "end": {"metals_about_the_emptied_site": "In4"}, "end_over_the_start_eV": {"r²SCAN": 0.57, "HSE06": 0.62, "DD-PBE0": 0.61, "HISS": 0.69, "HSE06, relaxed": 0.59}, "barrier_eV": {"r²SCAN": 1.28, "HSE06": 1.37, "DD-PBE0": 1.37, "HISS": 1.51, "HSE06, relaxed": 1.35}, "barrier's_range_across_methods": {"eV": 0.24, "percent_of_their_mean": 17}, "zero-point_change_eV": -0.02, "rates": {"100 °C": {"prefactor_THz": 3.4, "log10_of_the_rate_per_second": {"r²SCAN": -4.7, "HSE06": -6.0, "DD-PBE0": -5.9, "HISS": -7.9, "HSE06, relaxed": -5.7}, "range_in_decades": 3.2}, "250 °C": {"prefactor_THz": 3.1, "log10_of_the_rate_per_second": {"r²SCAN": 0.2, "HSE06": -0.7, "DD-PBE0": -0.7, "HISS": -2.1, "HSE06, relaxed": -0.5}, "range_in_decades": 2.3}, "400 °C": {"prefactor_THz": 3.0, "log10_of_the_rate_per_second": {"r²SCAN": 2.9, "HSE06": 2.2, "DD-PBE0": 2.3, "HISS": 1.1, "HSE06, relaxed": 2.4}, "range_in_decades": 1.8}}}, {"hop": "the vacancy moves", "saddles_on_the_way": 1, "film's_change": {"furthest_move": "O by 2.78 Å", "move_over_0.5_Å": "3 O and 1 In", "bonds_broken": "5 In–O", "bonds_made": "4 In–O"}, "saddle": {"its_unstable_mode_moves_most": "O", "moving_O's_metals": "In at 2.04 Å (6 O), In at 2.23 Å (7 O)", "atoms_within_3.5_Å_of_the_moving_O_xyz": "O 0.00 0.00 0.00; In -1.73 0.17 -1.07; In 1.67 -1.09 0.98; O 2.36 -0.56 -1.05; O 0.37 -0.57 2.62; In -1.68 -1.03 2.02; O -2.69 0.42 0.90; O 2.26 1.11 1.38; In 2.34 1.58 -0.68; O -0.94 -1.69 -2.18; In 1.08 -1.91 -1.98; In 0.66 1.79 2.57; O -0.68 2.93 1.35; O 1.49 -2.98 -0.19; O -2.29 2.33 -0.98; O -1.19 0.91 -3.13", "imaginary_wavenumber_cm⁻¹": 160}, "end": {"metals_about_the_emptied_site": "In4"}, "end_over_the_start_eV": {"r²SCAN": 2.16, "HSE06": 2.29, "DD-PBE0": 2.27, "HISS": 2.52, "HSE06, relaxed": 2.26}, "barrier_eV": {"r²SCAN": 2.62, "HSE06": 2.73, "DD-PBE0": 2.72, "HISS": 2.95, "HSE06, relaxed": 2.71}, "barrier's_range_across_methods": {"eV": 0.33, "percent_of_their_mean": 12}, "zero-point_change_eV": -0.04, "rates": {"100 °C": {"prefactor_THz": 240.0, "log10_of_the_rate_per_second": {"r²SCAN": -21.0, "HSE06": -22.5, "DD-PBE0": -22.4, "HISS": -25.5, "HSE06, relaxed": -22.3}, "range_in_decades": 4.5}, "250 °C": {"prefactor_THz": 220.0, "log10_of_the_rate_per_second": {"r²SCAN": -10.9, "HSE06": -12.0, "DD-PBE0": -11.9, "HISS": -14.1, "HSE06, relaxed": -11.8}, "range_in_decades": 3.2}, "400 °C": {"prefactor_THz": 210.0, "log10_of_the_rate_per_second": {"r²SCAN": -5.3, "HSE06": -6.2, "DD-PBE0": -6.1, "HISS": -7.8, "HSE06, relaxed": -6.0}, "range_in_decades": 2.5}}}]}, {"charge": "0", "start": {"vacant_O_site_in_the_perfect_film": {"its_metals_(and_how_many_O_each_has)": "In at 2.03 Å (5 O), In at 2.18 Å (6 O), In at 2.24 Å (6 O), In at 2.26 Å (7 O)", "Bader_charge_e": -1.28, "electron's_potential_energy_over_the_mean_at_O_eV": 0.18}, "trapped_electrons": {"of_the_highest_filled_level": "In with 3 O has 16% (and gains 0.61 e), In with 4 O has 15% (and gains 0.51 e)", "closest_of_those_metals": "In–In at 2.84 Å, against 3.99 in the perfect film"}}, "search": "13 relaxations at neighbouring places, 7 NEBs and 8 saddles", "ionising": "It can give electrons to the conduction band. In r²SCAN the lowest such way found has its top 0.03 eV over the start. That is only an upper bound, and has no rate, since the band lies well over its true edge at this k-point.", "hops": "None with a converged saddle and its electrons trapped all the way was found within about 3.5 eV, which doesn't show that there is none.", "notes": ["The search went on past any minimum in which its electrons stayed on the same two metals, or in the same lone pair of a Sn, Sb or Ge, and counted that as its own site."]}], "note_on_the_runs": "A run of rough relaxations has up to four, with the time of all and the steps of the longest.", "run_times": ["rough r²SCAN relaxations of a search, in our DFT code, 7 runs (149 atoms): 112 to 1,054 s each on 4 vCPUs (AMD EPYC, Intel Xeon).", "rough r²SCAN bands, with their saddles and descents, in our DFT code, 21 runs (149 atoms): 191 to 2,046 s each on 4 vCPUs (AMD EPYC, Intel Xeon).", "r²SCAN saddle search and single point, in our DFT code, 4 runs (149 atoms): 142 to 260 s each on 8 vCPUs (AMD EPYC, Intel Xeon).", "single points in HSE06, DD-PBE0, HISS, with the search for lower states, in our DFT code, 6 runs (149 atoms): 671 to 4,036 s each on 16 vCPUs (AMD EPYC, Intel Xeon).", "HSE06 saddle search and single point, in our DFT code, 3 runs (149 atoms): 479 to 1,303 s each on 16 vCPUs (AMD EPYC).", "r²SCAN relaxation and single point, in our DFT code, 3 runs (149 atoms): 109 to 346 s each on 8 vCPUs (AMD EPYC, Intel Xeon).", "HSE06 relaxation and single point, in our DFT code, 3 runs (149 atoms): 301 to 552 s each on 16 vCPUs (AMD EPYC).", "the whole cell's rough r²SCAN force constants, by finite differences, in our DFT code, 5 runs (149 atoms): 133 to 176 s each on one H100.", "single points in r²SCAN, HSE06, DD-PBE0, HISS, with the search for lower states, in our DFT code, 2 runs (149 atoms): 42 to 46 s each on one H100."]}